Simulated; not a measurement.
{"film": "amorphous In–Zn oxide (In:Zn = 2:1)", "defect": "one added F", "series": "Added F atoms in amorphous In–Zn oxide (In:Zn = 2:1), from site to site", "method": "Plane-wave PAW DFT in our DFT code, at the one k-point (¼, ¼, ¼) and at the film's own fixed lattice. r²SCAN found the structures, with the middle of a smooth cutoff at 330 eV in the searches and then at 540 eV. HSE06, DD-PBE0 and HISS are single points at those structures, at 510 eV. DD-PBE0 has 1/ε∞ = 0.246 of exact exchange, by the film's calculated ε∞, and HISS is a double range-separated hybrid. An even number of electrons was relaxed without spin, and then tested for a lower magnetic state in r²SCAN, but not in the hybrids. \"HSE06, relaxed\" is no single point, but has each structure converged again in HSE06. At each charge DFT relaxed starting structures about the site. Where a first round of those gave a form of the wanted sort, with an even number of electrons, a learned potential proposed more. The lowest form of that sort was taken, which needn't be the lowest in the cell. Where hops were searched, it then settled, step by step, into any lower minimum that it reaches with its charge kept, either over less than 0.2 eV or, if that minimum is no hop away, by a way no higher than its lowest hop. The film wasn't annealed about it. Only the ion F⁻ was searched, between the film's atoms or in the place of an O that it pushes out. The first starts lay within about 3.5 Å of the chosen O, and were followed wherever they relaxed to. A hop moves the defect by over 1.5 Å, or changes which anions are bonded to each other. It keeps its charge all the way, and in r²SCAN has a barrier back of at least 0.15 eV. Ways on which the charge leaves for a band weren't aimed at, and don't count. A move of under 2.5 Å counts only if the ion both loses a metal and gains one. Changing places with an O was hardly searched. A hop may only cross the void that it's in, and leaving that can take several times as much, so the lowest doesn't show how mobile it is. A hop's barrier is r²SCAN's highest saddle over the start, with no zero-point energy or correction for images. Where it has several, those within 0.1 eV of that one were tested too, and some lower ones, as where its prefactor is large. Its rate adds the waiting time over any of them that lengthens the wait by a quarter or more in some method. An untested one may still be the slowest. A rate is along that one way, and counts no time in any minimum but the start. A hop's end may fall further. A single hop may be undone, so these aren't the activation energies of diffusion. Climbing-image nudged elastic bands (NEBs) ran towards the likeliest neighbouring minima. A saddle was sought at each hump, and any that converged was relaxed down both sides, until saddles, or NEBs with no hump, joined the two ends, or a few rounds had run. The lowest hops found are given, with each sort of end in turn. Rates are from harmonic transition-state theory with quantum modes and no thermal expansion, times Skodje and Truhlar's tunnelling factor for a parabolic barrier. A prefactor is one saddle's rate divided by exp(−barrier/kT), so it includes the zero-point energy, which the barrier leaves out. Every method's rate has r²SCAN's prefactor, in which any other mode within 15 cm⁻¹ of zero counts as 15. The modes are the whole cell's, at the lower cutoff. Structures and charges are r²SCAN's. A way that was still unjoined after a few rounds of NEBs was dropped, unless those put it under every joined hop, in which case more were run. In, Ga and Zn count as bonded to O, F or N within 2.65, 2.35 and 2.5 Å, and to Cl within 0.35 more. Two anions are bonded within 2.1 Å, or 2.3 with Cl. A metal's count of O leaves out an added O₂. Its bond to O is broken or made if it passes that length by 0.15 Å on both sides.", "film's_making": "The film is modelled by 8 cubic, periodic and stoichiometric cells of 168 atoms, with no surface and no hydrogen of their own. A learned potential cooled each from a melt, at 30 K/ps from 1,900 to 700 K, at no pressure. Most compositions were cooled more slowly, but those like this one then tend to crystallise. r²SCAN relaxed the cells to zero pressure, though a cube keeps a shear stress of about 1 GPa, and aged them: it put a vacancy (neutral, and +2) or a proton at each O, or a hydride beside each metal atom, relaxed, undid that and relaxed again, and kept any form that was over 0.04 eV lower with no O–O or metal–metal bond. A wider search can still find lower ones. A sputtered or ALD film isn't made so, and its structure may differ.", "known_errors": "At 14 sites of seven such defects in two compositions, r²SCAN's search was repeated with about twice the starts and paths. Two, of F and Cl in an O's place, found lower starts and hadn't ended. Of the others' 14 lowest barriers, eight stayed within 0.05 eV, and six fell, by 3 to 23%, so a lower hop is often missed. Converged again in cells four times as large, in r²SCAN at the lower cutoff, 13 barriers moved by 0.06 eV (root mean square; 4% of their mean), and one of them by about 20%. Another, which moves 26 atoms, didn't converge there. At the same structures, 94 r²SCAN barriers, none of them O₂'s, differed in VASP by 0.05 eV (root mean square; 4% of their mean), and the oxide ion's by 9%. Against the RPA at the same structures, 131 barriers of F, Cl, N₂ and the oxide ion differed by 8% in r²SCAN, 4% in HSE06, 5% in DD-PBE0 and 14% in HISS (root mean squares, over their mean of 1.3 eV). These defects' prefactors weren't tested, and nor was the harmonic approximation.", "lab_check": "We know of no measured barrier or rate that is surely this defect's, so these values are unchecked.", "cell": {"atoms": "In48 Zn24 O96", "side_Å": 13.03, "film's_density_g/cm³": 6.48}, "site": "cell 3, site 147, an O that was chosen at random, apart from its cell's others", "charges": [{"charge": "−1", "start": {"it_is": "a fluoride ion", "its_anions": [{"atom": "F", "its_metals_(and_how_many_O_each_has)": "In at 2.15 Å (5 O), In at 2.29 Å (4 O)", "Bader_charge_e": -0.82}]}, "search": "21 relaxations at neighbouring places, 27 NEBs and 25 saddles, some of which may be the same", "hops": [{"hop": "F moves to another place", "its_move_Å": 3.38, "its_metals": {"kept": "In", "lost": "In", "gained": "In2Zn"}, "saddles_on_the_way": 1, "film's_change": {"furthest_move": "F by 3.38 Å", "move_over_0.5_Å": "1 F, 5 O and 2 Zn", "bonds_broken": "1 In–O and 2 Zn–O", "bonds_made": "2 In–O and 1 Zn–O"}, "saddle": {"its_unstable_mode_moves_most": "F", "its_anions": [{"atom": "F", "its_metals_(and_how_many_O_each_has)": "In at 2.15 Å (4 O), In at 2.15 Å (5 O), Zn at 2.21 Å (4 O)", "Bader_charge_e": -0.81}], "atoms_within_3.5_Å_of_the_moving_F_xyz": "F 0.00 0.00 0.00; In 1.22 0.51 1.70; In -0.23 -2.11 0.36; Zn -0.41 2.08 -0.65; O 1.66 1.93 0.25; O -0.16 -1.87 -1.78; O -2.09 1.69 0.21; O 0.34 -1.35 2.31; O 0.27 1.58 -2.48; O -2.30 -1.79 0.49; In -3.00 -0.01 -0.43; O -0.11 1.85 2.54; O -2.26 0.11 -2.52; In -0.26 -0.42 -3.37; In 2.36 1.69 -1.78", "imaginary_wavenumber_cm⁻¹": 36}, "end": {"it_is": "a fluoride ion", "its_anions": [{"atom": "F", "its_metals_(and_how_many_O_each_has)": "In at 2.20 Å (4 O), Zn at 2.22 Å (4 O), In at 2.25 Å (5 O), In at 2.54 Å (5 O)", "Bader_charge_e": -0.82}]}, "end_over_the_start_eV": {"r²SCAN": 0.4, "HSE06": 0.49, "DD-PBE0": 0.49, "HISS": 0.66, "HSE06, relaxed": 0.49}, "barrier_eV": {"r²SCAN": 0.88, "HSE06": 0.91, "DD-PBE0": 0.91, "HISS": 1.0, "HSE06, relaxed": 0.9}, "barrier's_range_across_methods": {"eV": 0.12, "percent_of_their_mean": 13}, "zero-point_change_eV": -0.01, "rates": {"100 °C": {"prefactor_THz": 15.0, "log10_of_the_rate_per_second": {"r²SCAN": 1.3, "HSE06": 1.0, "DD-PBE0": 0.9, "HISS": -0.3, "HSE06, relaxed": 1.0}, "range_in_decades": 1.6}, "250 °C": {"prefactor_THz": 16.0, "log10_of_the_rate_per_second": {"r²SCAN": 4.7, "HSE06": 4.5, "DD-PBE0": 4.5, "HISS": 3.6, "HSE06, relaxed": 4.5}, "range_in_decades": 1.2}, "400 °C": {"prefactor_THz": 16.0, "log10_of_the_rate_per_second": {"r²SCAN": 6.6, "HSE06": 6.4, "DD-PBE0": 6.4, "HISS": 5.7, "HSE06, relaxed": 6.5}, "range_in_decades": 0.9}}}, {"hop": "F moves to another place", "its_move_Å": 2.92, "its_metals": {"kept": "In", "lost": "In", "gained": "InZn"}, "saddles_on_the_way": 2, "film's_change": {"furthest_move": "F by 2.92 Å", "move_over_0.5_Å": "1 F, 5 O and 1 Zn", "bonds_broken": "1 In–O and 2 Zn–O", "bonds_made": "3 In–O and 1 Zn–O"}, "saddle": {"its_unstable_mode_moves_most": "F", "its_anions": [{"atom": "F", "its_metals_(and_how_many_O_each_has)": "In at 2.15 Å (5 O), In at 2.15 Å (4 O)", "Bader_charge_e": -0.81}], "atoms_within_3.5_Å_of_the_moving_F_xyz": "F 0.00 0.00 0.00; In 1.94 -0.29 -0.87; In -1.49 0.45 1.48; O 0.46 -0.53 -2.53; O 1.57 1.87 -1.14; O 0.09 0.00 2.73; O -2.77 0.29 -0.15; Zn 1.75 0.82 2.15; In -0.18 1.62 -2.42; O 2.97 -0.06 0.97; O -2.21 -1.49 1.92; In -2.75 -1.89 -0.12; O -1.03 -3.13 -0.64; Zn 0.80 3.27 0.13; O 2.53 -2.38 -0.27", "imaginary_wavenumber_cm⁻¹": 64}, "end": {"it_is": "a fluoride ion", "its_anions": [{"atom": "F", "its_metals_(and_how_many_O_each_has)": "In at 2.15 Å (4 O), Zn at 2.18 Å (4 O), In at 2.24 Å (5 O)", "Bader_charge_e": -0.81}]}, "end_over_the_start_eV": {"r²SCAN": 0.78, "HSE06": 0.81, "DD-PBE0": 0.81, "HISS": 0.95, "HSE06, relaxed": 0.81}, "barrier_eV": {"r²SCAN": 1.28, "HSE06": 1.34, "DD-PBE0": 1.34, "HISS": 1.52, "HSE06, relaxed": 1.32}, "barrier's_range_across_methods": {"eV": 0.24, "percent_of_their_mean": 18}, "zero-point_change_eV": -0.02, "rates": {"100 °C": {"prefactor_THz": 34.0, "log10_of_the_rate_per_second": {"r²SCAN": -3.8, "HSE06": -4.6, "DD-PBE0": -4.6, "HISS": -7.0, "HSE06, relaxed": -4.3}, "range_in_decades": 3.2}, "250 °C": {"prefactor_THz": 32.0, "log10_of_the_rate_per_second": {"r²SCAN": 1.2, "HSE06": 0.6, "DD-PBE0": 0.6, "HISS": -1.1, "HSE06, relaxed": 0.8}, "range_in_decades": 2.3}, "400 °C": {"prefactor_THz": 32.0, "log10_of_the_rate_per_second": {"r²SCAN": 3.9, "HSE06": 3.5, "DD-PBE0": 3.5, "HISS": 2.1, "HSE06, relaxed": 3.6}, "range_in_decades": 1.8}}}], "barriers_of_the_other_hops_that_were_found,_in_r²SCAN_at_the_lower_cutoff_eV": [1.94, 1.97, 2.09, 2.15, 2.34, 2.35, 2.6]}], "note_on_the_runs": "A run of rough relaxations has up to four, with the time of all and the steps of the longest.", "run_times": ["rough r²SCAN relaxations of a search, in our DFT code, 6 runs (169 atoms): 95 to 1,018 s each on 4 vCPUs (AMD EPYC, Intel Xeon).", "rough r²SCAN bands, with their saddles and descents, in our DFT code, 27 runs (169 atoms): 268 to 8,951 s each on 4 vCPUs (AMD EPYC, Intel Xeon).", "r²SCAN saddle search and single point, in our DFT code, 2 runs (169 atoms): 233 to 255 s each on 8 vCPUs (AMD EPYC).", "single points in HSE06, DD-PBE0, HISS, with the search for lower states, in our DFT code, 4 runs (169 atoms): 39 to 49 s each on one H100.", "HSE06 saddle search and single point, in our DFT code, 2 runs (169 atoms): 32 to 38 s each on one H100.", "r²SCAN relaxation and single point, in our DFT code, 2 runs (169 atoms): 180 to 406 s each on 8 vCPUs (AMD EPYC, Intel Xeon).", "HSE06 relaxation and single point, in our DFT code, 2 runs (169 atoms): 23 to 24 s each on one H100.", "the whole cell's rough r²SCAN force constants, by finite differences, in our DFT code, 3 runs (169 atoms): 192 to 201 s each on one H100."]}